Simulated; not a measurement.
{"title": "Diffusion of Re through MoP, as an interstitial", "series": ["Guests in MoP, between the sites", "Re in conducting borides, oxides and phosphides, between the sites"], "method": "Plane-wave PAW DFT in our DFT code, in a neutral periodic cell of the ideal crystal, of fixed size, at 0 K, with no zero-point energy or spin–orbit coupling. The learned potential PET-OMat-S 1.0 proposed starting structures, and gives none of the values. r²SCAN relaxed them with quicker settings: a 2×2×2 k-mesh, a smearing of 0.2 eV, coarser grids, larger cores for a host's late metals, and plane waves that fade out around 390 eV. r²SCAN's energies are single points at those structures, on a 5×5×5 mesh (interpolated from a coarser one) with that cutoff at 450 eV and a search for lower electronic and magnetic states, and are extrapolated from a smearing of 0.1 eV to none. PBEsol, RPBE and optB86b-vdW gave single points on the coarse mesh, with spin only where r²SCAN has moments and with those structures stretched to each one's own lattice, and take r²SCAN's correction for the mesh.", "search": "The potential found 11 forms and tried 66 paths between them. r²SCAN then made 31 relaxations, screened the saddles that could matter by single points, and made 25 climbing-image elastic bands, from bent starts. No saddle's vibrations were calculated. The search lets the guest push out a host atom that stays near, but adds no other defect to the ideal crystal. This is diffusion through the perfect lattice, while in a real film grain boundaries are often much faster.", "definitions": "The migration barrier is the highest saddle of the lowest path found on which the guest can travel without end, over the defect's lowest form. The highest saddle over the guest's own element is the solution energy plus the barrier. The guest comes from hexagonal close-packed Re. A relaxation volume is by how much the defect would swell the crystal at a fixed shape (which the bulk modulus also assumes), and directions are on the conventional cell's three axes.", "known_errors": "Interstitials' barriers in compounds haven't been checked against measurements. In tests, a final mesh 1.6 times as dense moved 9 barriers by 0.01 eV on average (0.4% of their size, and 0.03 eV at most), and 21 vacancies' formation energies by 0.03 eV on average (1.4% of their size, and 0.13 eV at most). Cells of twice the size moved 14 barriers by 0.09 eV on average (3.0% of their size, and 0.39 eV at most), and 12 vacancies' formation energies by 0.07 eV on average (2.3% of their size, and 0.29 eV at most). VASP in our DFT code's place moved 7 barriers by 0.01 eV on average (0.3% of their size, and 0.02 eV at most), and 4 vacancies' formation energies by 0.01 eV on average (0.3% of their size, and 0.02 eV at most). The search can miss a lower path or form. Of 53 routes that a test searched again, twice as hard and with other potentials, 4 ended with a saddle or a resting form over 0.1 eV lower, and 2 with one that much higher, by up to 23% of the barrier. ", "host": {"name": "MoP", "structure": "WC type", "space_group": "P-6m2 (187)", "r²SCAN lattice constants, Å": [3.236, 3.236, 3.181], "r²SCAN bulk modulus, GPa": 233, "supercell": "128 sites, at least 12.73 Å from their images", "formation energy, eV per atom": {"r²SCAN": -0.71, "PBEsol": -0.76, "RPBE": -0.63, "optB86b-vdW": -0.69}, "r²SCAN mean Bader charges, e": {"Mo": 0.81, "P": -0.81}, "r²SCAN chemical potentials, in eV from the pure elements'": {"Mo-rich": {"Mo": 0.0, "P": -1.41}, "P-rich": {"Mo": -1.41, "P": 0.0}}}, "values": {"migration barrier, eV": {"r²SCAN": 0.75, "PBEsol": 0.71, "RPBE": 0.67, "optB86b-vdW": 0.69}, "solution energy, eV": {"r²SCAN": 7.49, "PBEsol": 7.64, "RPBE": 7.15, "optB86b-vdW": 7.39}, "highest saddle over the guest's own element, eV": {"r²SCAN": 8.24, "PBEsol": 8.35, "RPBE": 7.82, "optB86b-vdW": 8.08}, "directions": "That barrier is for travel within the (0 0 1) plane or any equivalent.", "migration barrier in all three dimensions, eV": {"r²SCAN": 1.1, "PBEsol": 1.2, "RPBE": 1.09, "optB86b-vdW": 1.1}, "agreement": "r²SCAN, PBEsol, RPBE and optB86b-vdW put the migration barrier from 0.67 to 0.75 eV, a spread of 11% of r²SCAN's value."}, "rates": {"about": "Each is log₁₀ of a rate in s⁻¹, as ν exp(−E/kT) with that functional's energy. ν is 2 THz, the frequency in a sine-shaped well of the limiting hop's r²SCAN height, length and mass. That leaves out the entropy and the number of equivalent hops, which can add two or more decades, and an error of 0.1 eV is 0.75 decades at 400 °C.", "one interstitial's passages over the highest saddle": {"100 °C": {"r²SCAN": 2.2, "PBEsol": 2.7, "RPBE": 3.3, "optB86b-vdW": 3.0}, "400 °C": {"r²SCAN": 6.7, "PBEsol": 7.0, "RPBE": 7.3, "optB86b-vdW": 7.2}, "800 °C": {"r²SCAN": 8.8, "PBEsol": 9.0, "RPBE": 9.2, "optB86b-vdW": 9.1}}}, "the lowest form, in r²SCAN": {"form": "The guest lies off the sites, 1.76 Å from the nearest.", "guest's nearest atoms' distances, Å": {"P": [2.18, 2.19, 2.25], "Mo": [2.47, 2.47, 2.68, 2.68, 2.69, 2.69]}, "guest's Bader charge, e": -0.34, "guest's Bader volume, Å³": 14.7, "guest's moment, μB": 0.0, "relaxation volume, Å³": 24.9, "atoms around the guest (x y z from it, Å)": "P -2.07 0.67 0.00; P 2.07 0.70 0.00; P 0.03 -2.25 0.00; Mo 0.04 1.81 1.68; Mo 0.04 1.81 -1.68; Mo -1.75 -1.23 -1.62; Mo -1.75 -1.23 1.62; Mo 1.78 -1.22 1.61; Mo 1.78 -1.22 -1.61"}, "the highest saddle, in r²SCAN": {"on a hop in which": "the guest moves 1.88 Å and an atom of Mo moves 1.65 Å", "guest's nearest atoms' distances, Å": {"P": [2.21, 2.25, 2.59, 2.7], "Mo": [2.24, 2.69, 2.73, 2.85]}, "guest's Bader charge, e": 0.14, "guest's Bader volume, Å³": 14.8, "guest's moment, μB": 0.0, "relaxation volume, Å³": 26.6, "atoms around the guest (x y z from it, Å)": "P -0.67 1.72 -1.21; Mo -0.96 -1.56 1.30; P 1.23 -1.56 -1.05; P -0.55 1.30 2.17; Mo 1.06 2.40 0.61; P -2.10 -1.41 -0.94; Mo -0.56 -0.44 -2.64; Mo 2.75 -0.48 0.58; P 1.19 -1.45 2.22; P 2.67 1.41 -1.02; Mo -2.20 2.35 0.58"}, "path": {"about": "Energies here are r²SCAN's with the quicker settings, over form A, which is the lowest with the final ones. These hops can be repeated without end, and each round advances the guest by 2.8 Å along [1 -1 0] on average.", "forms": {"A": {"energy, eV": 0.0, "form": "The guest lies off the sites, 1.76 Å from the nearest."}, "B": {"energy, eV": 0.56, "form": "The guest is on a site of Mo, 0.53 Å from its centre. An atom of Mo (2.3 Å from the guest) lies off the sites, 2.16 Å from an atom of P."}}, "hops": [{"from": "A", "to": "A", "in which": "an atom of P moves 0.55 Å", "top, eV": 0.05}, {"from": "A", "to": "B", "in which": "the guest moves 1.88 Å and an atom of Mo moves 1.65 Å", "top, eV": 0.76}, {"from": "B", "to": "B", "in which": "an atom of Mo moves 0.86 Å", "top, eV": 0.72}, {"from": "B", "to": "A", "in which": "the guest moves 1.88 Å and an atom of Mo moves 1.65 Å", "top, eV": 0.76}]}, "run_times": ["r²SCAN relaxation of the perfect supercell, in our DFT code (128 atoms): 72 s on 16 vCPUs (AMD EPYC).", "r²SCAN single points at the full cutoff, on the fine mesh with a search for lower electronic states, and on the coarse mesh, in our DFT code (128 atoms): 1,116 s on 16 vCPUs (Intel Xeon).", "single points in PBEsol, RPBE, optB86b-vdW, in our DFT code (128 atoms): 131 s on 8 vCPUs (AMD EPYC).", "relaxations of a reference crystal or molecule in each functional, in our DFT code, 8 runs (1 to 8 atoms): 5 to 62 s each on 8 vCPUs (AMD EPYC).", "a search for forms and paths with the learned potential PET-OMat-S 1.0, which only proposes structures (129 atoms): 629 s on 8 vCPUs (Intel Xeon).", "a stretch of the search for the lowest path, which is many r²SCAN relaxations and elastic bands, in our DFT code (129 atoms): 967 s on one H100.", "r²SCAN single points at the full cutoff, on the fine mesh with a search for lower electronic states, and on the coarse mesh, in our DFT code, 5 runs (129 atoms): 36 to 51 s each on one H100.", "single points in PBEsol, RPBE, optB86b-vdW, in our DFT code (129 atoms): 28 s on one H100."]}